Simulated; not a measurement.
{"property": "how strain changes a point defect's energies", "host": "germanium", "formula": "Ge", "defect": "Si on a site of Ge paired with an interstitial F", "symbol": "Si_Ge–F_i", "method": "Plane-wave PAW DFT, in a supercell of 256 sites with one k-point away from Γ, Gaussian smearing of 0.01 eV and no symmetry, at 0 K and without vibrations, dispersion or spin–orbit coupling. Each charge starts from its own lowest site, structure and spin, which a search of many sites, rebonded shapes and random moves had found in r²SCAN and HSE06, without strain and with an older build. HSE06 relaxed the atoms to 0.005 eV/Å without strain, and to 0.01 at each strain of the series. DD-r²SCAN and r²SCAN each moved the atoms again, without strain. Each method has its own lattice and elastic constants, and its cutoff's middle is 510 eV in HSE06, 570 eV in DD-r²SCAN and 570 eV in r²SCAN. DD-r²SCAN is a dielectric-dependent global hybrid on r²SCAN, whose 5.8% of exact exchange is the inverse of r²SCAN's optical permittivity. Each relaxed cell was searched for lower electronic states. A strained one starts from the unstrained structure and magnetic order, so another form may come lower under strain. Dipoles come from the stress less the perfect supercell's, averaged over the defect's own symmetry. Charged formation energies have Kumagai and Oba's correction, with r²SCAN's static permittivity and its slope in the strain. Their dipoles take the band edge's own slope, in place of the program's estimated offset.", "known_error": "Against measurements, and as a share of their mean size, HSE06 missed the volumes of 12 dopants in Si, Ge, GaAs and diamond by 20% on average, the pressure shifts of 16 levels in Si, Ge, GaAs and InP by 19%, and the traceless dipoles of 6 defects in Si and diamond by 26%, with every clear sign right. Most of those levels' shifts are largely the band's own. No other host was checked, and so no oxide or nitride.", "definitions": "Strain and stress are positive in tension. The conventional cell's a lies along x and its b in the plane of x and y, and tensors are listed as xx, yy, zz, yz, xz and xy. The elastic dipole is minus the formation energy's slope in the strain, with the atoms' chemical potentials fixed. The relaxation volume is that energy's slope in the pressure, where 1 Å³ is 6.24 meV/GPa. It's the crystal's change of volume at a fixed number of sites. An atom's listed neighbours are only its nearest, and may leave out bonds that are over about a tenth longer. A charged defect's values depend on where its electrons go, and have the Fermi level tied to the valence band's top unless they name the conduction band. Where a strain splits either edge, dipoles and slopes take its mean, while the series takes the highest valence state and the lowest conduction one. Germanium's gap and conduction edge are taken at L, as in the real crystal, though a method can put Γ lower. Under biaxial strain the crystal is a film on the named plane with a free face, and under uniaxial stress a bar along the named direction with free sides, both by linear elasticity. Slopes are for the printed orientation under each equivalent plane or direction. The series takes at each sign the one that lowers the energy most, as if the defect could turn. Each charge is oriented and turned by itself, so the difference of two charges' printed slopes needn't be a level's.", "notes": ["In this host relaxation volumes, and the slopes that follow from them, depend on the supercell's size. In r²SCAN a larger supercell changed 9 of 13 tested states' relaxation volumes in this host by 12 to 36%."], "host_crystal": {"space_group": "Fd-3m", "a_b_c_Å": {"HSE06": [5.686, 5.686, 5.686], "DD-r²SCAN": [5.667, 5.667, 5.667], "r²SCAN": [5.676, 5.676, 5.676]}, "volume_per_atom_Å3": {"HSE06": 22.98, "DD-r²SCAN": 22.75, "r²SCAN": 22.86}, "bulk_modulus_GPa": {"HSE06": 72, "DD-r²SCAN": 74, "r²SCAN": 72}, "elastic_constants_in_HSE06_GPa": {"C11": 128, "C12": 44, "C44": 68}, "band_gap_eV": {"HSE06": 0.74, "DD-r²SCAN": 0.67, "r²SCAN": 0.43}, "gap_under_pressure_meV_per_GPa": {"HSE06": 51.2, "DD-r²SCAN": 48.4, "r²SCAN": 46.5}, "dipole_to_add_per_unit_charge_for_the_conduction_band_in_HSE06_eV": [3.7, 3.7, 3.7, 0.0, 0.0, 0.0]}, "states": [{"charge": 1, "net_spin_μB": 0, "structure_in_HSE06": {"point_group_within_0.04_Å": "3m", "in_words": "One Si has 1 F at 1.69 Å and 3 Ge at 2.39 Å, and lies 0.52 Å from a site of Ge, which in the perfect crystal has 4 neighbours at a mean 2.46 Å. One F lies between the sites, with 1 Si at 1.69 Å and 1 Ge at 2.00 Å. The host's other largest moves are Ge by 0.70 Å.", "nearest_atoms_Å": ["Si -0.49 -0.49 -0.48", "F 0.49 0.49 0.48", "Ge 1.64 1.64 1.64", "Ge 1.19 -1.69 -1.69", "Ge -1.69 1.19 -1.69", "Ge -1.69 -1.69 1.19"]}, "Bader_charges_and_volumes_in_HSE06": "Si +0.81 e and 17.0 Å³; F -0.92 e and 14.4 Å³", "elastic_dipole_eV": {"HSE06": [6.8, 6.8, 6.8, 3.9, 3.9, 3.9], "DD-r²SCAN": [7.0, 7.0, 7.0, 4.0, 4.0, 4.0], "r²SCAN": [6.9, 6.9, 6.9, 3.9, 3.9, 3.9]}, "relaxation_volume_Å3": {"HSE06": 15.1, "DD-r²SCAN": 15.2, "r²SCAN": 15.5}, "relaxation_volume_with_the_Fermi_level_at_the_conduction_band_Å3": {"HSE06": 23.3, "DD-r²SCAN": 23.0, "r²SCAN": 22.9}, "slopes_of_the_formation_energy": {"meV_per_%_of_biaxial_strain": {"(0 0 1), (0 1 0), (1 0 0)": {"HSE06": -89, "DD-r²SCAN": -91, "r²SCAN": -90}}, "meV_per_%_of_strain_under_uniaxial_stress": {"[1 1 0], [0 1 1], [1 0 1]": {"HSE06": -84, "DD-r²SCAN": -85, "r²SCAN": -84}, "[1 -1 0], [1 0 -1], [0 1 -1]": {"HSE06": -3, "DD-r²SCAN": -4, "r²SCAN": -4}}}}, {"charge": -1, "net_spin_μB": 0, "structure_in_HSE06": {"point_group_within_0.04_Å": "3m", "in_words": "One Si has 1 F at 1.78 Å and 3 Ge at 2.42 Å, and lies 0.35 Å from a site of Ge, which in the perfect crystal has 4 neighbours at a mean 2.46 Å. One F lies between the sites, with 1 Si at 1.78 Å.", "nearest_atoms_Å": ["Si 0.51 0.51 -0.51", "F -0.51 -0.51 0.51", "Ge 2.22 -0.70 0.70", "Ge -0.70 2.22 0.70", "Ge -0.70 -0.70 -2.22"]}, "Bader_charges_and_volumes_in_HSE06": "Si +0.96 e and 15.4 Å³; F -0.95 e and 11.2 Å³", "elastic_dipole_eV": {"HSE06": [1.8, 1.8, 1.8, 1.0, 1.0, -1.0], "DD-r²SCAN": [2.0, 2.0, 2.0, 1.1, 1.1, -1.1], "r²SCAN": [1.9, 1.9, 1.9, 1.0, 1.0, -1.0]}, "relaxation_volume_Å3": {"HSE06": 4.1, "DD-r²SCAN": 4.3, "r²SCAN": 4.2}, "relaxation_volume_with_the_Fermi_level_at_the_conduction_band_Å3": {"HSE06": -4.1, "DD-r²SCAN": -3.5, "r²SCAN": -3.3}, "slopes_of_the_formation_energy": {"meV_per_%_of_biaxial_strain": {"(0 0 1), (0 1 0), (1 0 0)": {"HSE06": -24, "DD-r²SCAN": -26, "r²SCAN": -24}}, "meV_per_%_of_strain_under_uniaxial_stress": {"[1 1 0], [1 0 -1], [0 1 -1]": {"HSE06": -1, "DD-r²SCAN": -2, "r²SCAN": -1}, "[1 -1 0], [0 1 1], [1 0 1]": {"HSE06": -22, "DD-r²SCAN": -23, "r²SCAN": -23}}}}], "levels": [{"transition": "(+1/-1)", "notes": ["In r²SCAN it lies outside the gap."], "above_the_valence_band_eV": {"HSE06": 0.19, "DD-r²SCAN": 0.07, "r²SCAN": -0.04}, "growth_of_its_distance_from_the_valence_band_meV_per_GPa": {"HSE06": -34, "DD-r²SCAN": -34, "r²SCAN": -35}, "growth_of_its_distance_from_the_conduction_band_meV_per_GPa": {"HSE06": 85, "DD-r²SCAN": 82, "r²SCAN": 82}}], "agreement_of_the_methods": "Each of the defect's volumes and slopes has 3 methods. Of the 10 that aren't close to zero, they agree on every sign, and their range is a median 4% of the largest size. They agree on the order of the charges' volumes.", "series_in_HSE06": {"hydrostatic_pressure": {"volume_change_%": [-1.5, 0.0, 1.5], "pressure_GPa": [1.12, 0.0, -1.04], "band_gap_eV": [0.796, 0.74, 0.686], "charge_+1": {"change_in_formation_energy_meV": [104, 0, -100], "the_same_at_the_conduction_band_meV": [160, 0, -154], "mean_distance_from_Si_to_its_1_nearest_F_Å": [1.684, 1.686, 1.689], "mean_distance_from_F_to_its_1_nearest_Si_Å": [1.684, 1.686, 1.689]}, "charge_-1": {"change_in_formation_energy_meV": [27, 0, -27], "mean_distance_from_Si_to_its_1_nearest_F_Å": [1.78, 1.776, 1.772], "mean_distance_from_F_to_its_1_nearest_Si_Å": [1.78, 1.776, 1.772]}, "(+1/-1)_above_the_valence_band_eV": [0.147, 0.186, 0.222]}, "biaxial_strain_on_(0 0 1)_unless_another_is_named": {"strain_%": [-2.0, -1.0, 0.0, 1.0, 2.0], "stress_GPa": [-3.05, -1.47, 0.0, 1.36, 2.62], "volume_change_per_unit_strain": 1.3, "band_gap_eV": [0.714, 0.735, 0.74, 0.598, 0.45], "rise_of_the_valence_top_beyond_its_mean_slope_meV": [102, 49, 0, 90, 178], "what_spin–orbit_coupling_would_add_to_that_rise_meV": [1, 1, 0, -35, -53], "charge_+1": {"change_in_formation_energy_meV": [275, 136, 0, 1, 0], "the_same_at_the_conduction_band_meV": [249, 131, 0, -141, -291], "mean_distance_from_Si_to_its_1_nearest_F_Å": [1.683, 1.684, 1.686, 1.688, 1.689], "mean_distance_from_F_to_its_1_nearest_Si_Å": [1.683, 1.684, 1.686, 1.688, 1.689]}, "charge_-1": {"change_in_formation_energy_meV": [-51, -24, 0, -114, -223], "mean_distance_from_Si_to_its_1_nearest_F_Å": [1.783, 1.78, 1.776, 1.772, 1.768], "mean_distance_from_F_to_its_1_nearest_Si_Å": [1.783, 1.78, 1.776, 1.772, 1.768]}, "(+1/-1)_above_the_valence_band_eV": [0.023, 0.106, 0.186, 0.128, 0.074]}, "uniaxial_stress_along_[1 1 0]_unless_another_is_named": {"strain_%": [-1.0, 0.0, 1.0], "stress_GPa": [-1.42, 0.0, 1.35], "volume_change_per_unit_strain": 0.64, "band_gap_eV": [0.639, 0.74, 0.615], "rise_of_the_valence_top_beyond_its_mean_slope_meV": [68, 0, 43], "what_spin–orbit_coupling_would_add_to_that_rise_meV": [-26, 0, -11], "charge_+1": {"direction": ["[1 -1 0]", null, "[1 1 0]"], "change_in_formation_energy_meV": [71, 0, -41], "the_same_at_the_conduction_band_meV": [-31, 0, -166], "mean_distance_from_Si_to_its_1_nearest_F_Å": [1.687, 1.686, 1.688], "mean_distance_from_F_to_its_1_nearest_Si_Å": [1.687, 1.686, 1.688]}, "charge_-1": {"direction": ["[1 1 0]", null, "[1 -1 0]"], "change_in_formation_energy_meV": [-67, 0, -66], "mean_distance_from_Si_to_its_1_nearest_F_Å": [1.776, 1.776, 1.773], "mean_distance_from_F_to_its_1_nearest_Si_Å": [1.776, 1.776, 1.773]}, "(+1/-1)_above_the_valence_band_eV": [0.117, 0.186, 0.173]}}, "run_times": ["HSE06 relaxation and search for lower states of the perfect supercell, in the DFT code (256 atoms): 115 s on one H200.", "HSE06 relaxation and search for lower states, in the DFT code, 2 runs (257 atoms): 140 to 144 s each on one H100.", "HSE06 relaxations and searches for lower states under strain of the perfect supercell, in the DFT code (256 atoms): 223 s on one H100.", "HSE06 relaxations and searches for lower states under strain of the perfect supercell, in the DFT code, 3 runs (256 atoms): 217 to 415 s each on one H200.", "HSE06 relaxations and searches for lower states under strain, in the DFT code, 2 runs (257 atoms): 1,011 to 1,040 s each on one H100.", "DD-r²SCAN relaxation and search for lower states of the perfect supercell, in the DFT code (256 atoms): 132 s on one H200.", "DD-r²SCAN relaxation and search for lower states, in the DFT code, 2 runs (257 atoms): 159 s each on one H100.", "r²SCAN relaxation and search for lower states of the perfect supercell, in the DFT code (256 atoms): 295 s on 32 vCPUs (AMD EPYC).", "r²SCAN relaxation and search for lower states, in the DFT code, 2 runs (257 atoms): 718 to 735 s each on 32 vCPUs (AMD EPYC 9755)."]}